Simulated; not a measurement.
{"formula": "SrNb5O13", "space_group": "Pbcm", "property": "orbital make-up of the electronic states", "method": {"name": "r²SCAN, with Löwdin's projections of the states", "program": "our DFT code", "known_error": "In our tests on 61 crystals, our DFT code and VASP agreed within 0.05 eV on a centre and 1 point on a share nine times in ten, but another choice of orbitals often changes a share by 10 to 60% of itself, and typically moves a centre by 0.1 eV, or by 0.3 for an early metal's d and 0.7 for a metal's p."}, "notes": ["Our DFT code projects the states on free atoms' orbitals, made orthogonal by Löwdin's method, and our own script averages over energy, so counts and shares are approximate.", "A shell's centre is the mean energy of the middle 80% of its filled states, over all its element's atoms, and its marks are the means around their 10% and 90% points. Its count includes its share of the bonds, so a formally empty shell has one too.", "What a shell has below the lowest energy that is counted, as in the 2s bands of N, O and F, is left out, so its count can be short.", "Energies are from the Fermi level, and states are counted down to −12 eV. A shell may have gaps between its marks, so its centre is a mean and needn't be a level. Weight in a distant band can pull a mark far out, and the centre too.", "Densities of states are of both spins, and are converged to about 5%, except beside narrow peaks and in dips. Those at the Fermi level are averaged over about 0.1 eV, so beside a steep edge they take in its tail.", "The rest of the states lies in shells that aren't named, such as most elements' outer s, or in no orbital, as between the atoms. Most metals' empty p shells aren't projected on, so their neighbours' counts and shares take in part of that weight.", "The empty d shell of Sr is projected on for the shares, and not for the counts.", "The d shell of Sr is wide enough to take in part of the neighbours' states, so its weight at the Fermi level can be too high.", "The remaining notes are on the crystal's structure and ground state.", "Without a U, r²SCAN can turn an insulating oxide or halide with moments into a metal.", "r²SCAN can give a metal moments that are too large, or that the real one lacks, and can choose the wrong order."], "caution": "The crystal's structure or ground state is in some doubt; see the notes after the results.", "values": {"filled_shells": {"Nb 4d": {"electrons_per_atom": 2.5, "centre_eV": -6.81, "lower_mark_eV": -8.2, "upper_mark_eV": -3.3}, "O 2p": {"electrons_per_atom": 4.9, "centre_eV": -5.66, "lower_mark_eV": -7.9, "upper_mark_eV": -4.0}}, "states_at_the_fermi_level_per_eV_per_atom": 0.11, "mean_states_per_eV_per_atom_in_ranges_from_the_fermi_level": {"−1.5 to 0 eV": 0.035, "−0.3 to 0 eV": 0.099, "0 to 0.3 eV": 0.35, "0 to 1.5 eV": 0.59}, "shares_at_the_fermi_level_percent": {"Nb 4d": 86, "O 2p": 11, "the rest": 3}, "states_at_the_fermi_level_per_eV_per_atom_of_its_element": {"Sr 4d": 0.006, "Nb 4d": 0.37, "O 2p": 0.019}}, "structure": {"cell": {"a": 5.666, "b": 10.82, "c": 16.287}, "sites": [["Sr", "4d", 0.2314, 0.1702, 0.25], ["Nb", "4c", 0.3178, 0.25, 0], ["Nb", "8e", 0.1674, 0.5627, 0.0799], ["Nb", "8e", 0.3331, 0.6336, 0.6365], ["O", "4d", 0.3932, 0.8296, 0.25], ["O", "8e", 0.0929, 0.5112, 0.6493], ["O", "8e", 0.1162, 0.7178, 0.1305], ["O", "8e", 0.1269, 0.104, 0.5062], ["O", "8e", 0.3628, 0.6265, 0.5113], ["O", "8e", 0.396, 0.2462, 0.1141], ["O", "8e", 0.4148, 0.0001, 0.6402]], "relaxed_in": "r²SCAN", "starting_structure": "a guess, made by putting other elements into another crystal's structure, and relaxing or resizing it with learned potentials"}, "ground_state": {"method": "r²SCAN", "program": "our DFT code", "energy_above_hull_meV_per_atom": 22, "magnetic_order": "ferromagnetic", "kind_of_order_is_decided_in_this_method": false}, "notes_on_the_results": {"notes": ["Within 1.5 eV of the Fermi level the density of states, per eV and atom and averaged over about 0.1 eV, is highest (0.77) at +1.25 eV. Unaveraged, it is under 0.002, as in a gap or a very light band, from about −3.48 to −0.43 eV.", "The remaining notes are on the crystal's structure and ground state.", "The magnetic order is undecided, since a rougher run with opposed spins, which are slight within the atomic spheres, ended near or below parallel spins and wasn't followed up."]}, "run_times": {"this_property": ["Our DFT code, r²SCAN single point with density of states, 2 runs (76 atoms, 84 k-points, 288-point k-mesh for the density of states, spin-polarised): 28 to 33 min each on 16 vCPUs (Intel Xeon).", "Of these, the runs added for the analysis of the shells (methods run: r²SCAN) used 7.6 vCPU-hours.", "Of these, the runs added for the analysis of the Fermi level (methods run: r²SCAN) used 8.9 vCPU-hours.", "A calculation may also rest on runs that weren't added for it."]}}